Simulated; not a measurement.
{"material": "I4₁md NbAs(101) on Ia-3d Y₃Al₅O₁₂(110)", "family": "metals on semiconductors and insulators", "design": {"substrate": "Y3Al5O12", "film": "NbAs", "fit": 1}, "method": "One abrupt interface between two stoichiometric slabs in vacuum, at 0 K, with the film strained to the substrate. Indices are on the axes of each space group's standard setting. Each crystal was relaxed beforehand in r²SCAN+rVV10 in VASP. The learned potential PET-MAD ranked its faces and endings, and with D3 chose the arrangement, and but for magnetic metals and some other magnets set the film's thinning and inner displacements and each slab's far face, which DFT holds as they are. r²SCAN+rVV10 in our DFT code (PAW, 480 eV, dipole correction) relaxed up to 6 Å on each side of the interface, and the same atoms of each slab alone, for up to three pairs of endings. The values are those of the pair with the highest work of separation less the cost of its two cuts, which is the potential's less what the bare slabs gain in DFT. Band edges are those of the unstrained bulk crystals in HSE06, plus any spin–orbit shift from r²SCAN in VASP, lined up by the atoms' potentials in each slab's middle, and followed to the interface along any field there.", "check_against_measurements": {"summary": "The barriers were compared with published measurements on 249 pairs, whatever face was measured and with a pair's two barriers related by its measured gap, and were 0.45 eV off for electrons and 0.53 for holes (root mean square), with the largest misses on wide gaps. Their differences between two substrates under one metal beat predicting none, though for electrons only narrowly without the gaps of over 5 eV, but those between two metals on one substrate didn't: they were 0.44 eV off against 0.38, though 70% of those measured at 0.2 eV or more had the right sign. The works were compared with those of 62 pairs, mostly from liquid drops on ceramics or glass and then raised by 28% (the median by which the solid metals' calculated surface energies exceed their liquids' measured surface tensions), and were 0.76 J/m² too high on average, most of all on nitrides, SiC and diamond, and their differences were worse than predicting none (1.04 against 0.54 J/m²). The dipole is unchecked. Where two metals' barriers were calculated to differ by 0.65 eV or more, the measured difference was typically a third of that, so a ranking of metals is the calculation's, and may not hold in real contacts. The 25 electron barriers that were calculated at 0.6 eV or less, with 1.5 eV or more for holes, were 0.5 eV too low on average. About a fifth of the library was added after this comparison: most of its magnets, ordered alloys and semimetals, every crystal of over 24 atoms, and those with Pr, Nd or a noble gas. Eleven electron barriers with those metals, seven of them Cr's, were then 0.77 eV off, or 0.43 without Cr on BN, which was 2.2 eV too low. Three more were stopped unfinished.", "properties": {"electron barrier": {"bar": "missed, with an error in a change of substrate of 0.63 eV, against a bar of 0.40 and 1.31 for predicting no change", "least_change_taken_as_resolved": "0.65 eV"}, "hole barrier": {"bar": "missed, with an error in a change of substrate of 0.80 eV, against a bar of 0.40 and 1.71 for predicting no change", "least_change_taken_as_resolved": "0.8 eV"}}, "failed": {"a barrier's change between two metals on one substrate": "an error of 0.44 eV, against a bar of 0.40 and 0.38 for predicting no change", "work of separation": "an error in a change of 1.04 J/m², against a bar of 0.45 and 0.54 for predicting no change"}}, "known_limit": "Against measurements of liquid metals on crystals with a gap, this method's works of separation did worse than predicting no change. They are those of ideal, clean faces, and can be many times the measured ones, above all on diamond, SiC and nitrides.", "warnings": ["Only those faces of Y₃Al₅O₁₂ that have small cells were tried, so it may have one of lower energy.", "Nothing tests how far the two crystals would react in time, or whether this interface could be grown. Other faces, endings or oxygen contents can give very different values."], "caution": "Some of these results are doubtful; see the notes after them.", "substrate": {"formula": "Y3Al5O12", "space_group": "Ia-3d", "lattice_lengths_A": [11.98, 11.98, 11.98], "face": "(110)", "cells_in_the_ending": 1, "outer_planes_before_relaxing": "O, YAl at 0.4 Å, O₃ at 1.0 Å, Y₂Al₂O₄ at 1.6 Å (the cut goes through a plane of O₄, and leaves it partly filled, with O)", "on_the_relaxed_bare_face": "each element's outermost atom lies at a depth of 0.0 Å for O, 0.6 Å for Y and 0.7 Å for Al", "hse06_gap_eV": 6.25, "r2scan_rvv10_gap_without_spin_orbit_coupling_eV": 5.06, "spin_orbit_coupling_included": true, "bare_ionisation_energy_eV": 7.45, "bare_electron_affinity_eV": 1.2}, "film": {"formula": "NbAs", "space_group": "I4_1md", "lattice_lengths_A": [3.454, 3.454, 11.718], "face": "(101)", "cells_in_the_ending": 1, "outer_planes_before_relaxing": "As, Nb at 0.6 Å, Nb at 1.4 Å, As at 2.5 Å", "on_the_relaxed_bare_face": "each element's outermost atom lies at a depth of 0.0 Å for As and 0.6 Å for Nb", "note": "The lattice lengths are the unstrained crystal's, and the bare levels the strained film's.", "bare_work_function_eV": 4.45}, "fit": "5 cells of NbAs(101) on 1 of Y₃Al₅O₁₂(110), with [1-5-1] along [1-1-1], in 101.5 Å² and 280 atoms; the film is strained by −1.9% and −1.9% in the plane and +1.8% along its normal", "values": {"electron_barrier_eV": 2.29, "hole_barrier_eV": 3.96, "work_of_separation_J_per_m2": 1.57, "shortest_distance_across_A": 1.83, "interface_dipole_eV": 0.96}, "standard_errors": {}, "definitions": {"electron_barrier_eV": "The substrate's conduction edge less the Fermi level.", "hole_barrier_eV": "The Fermi level less the substrate's valence edge.", "work_of_separation_J_per_m2": "The energy to part the interface into two relaxed slabs, with the film still strained.", "shortest_distance_across_A": "The shortest distance between an atom of the substrate and one of the film.", "interface_dipole_eV": "How far joining raises the film's levels against the substrate's, from where a common vacuum level puts them."}, "search": ["the learned potential PET-MAD, with D3's dispersion, relaxed 32 placings of 2 pairs of endings, and has a work of separation of 1.72 J/m² for this one", "Y₃Al₅O₁₂ ends, before relaxing and in one cell of its face, in O, YAl at 0.4 Å, O₃ at 1.0 Å, Y₂Al₂O₄ at 1.6 Å (the cut goes through a plane of O₄, and leaves it partly filled, with O)", "NbAs ends, before relaxing and in one cell of its face, in As, Nb at 0.6 Å, Nb at 1.4 Å, As at 2.5 Å"], "other_endings": ["in the same DFT with NbAs ending in As, As at 0.8 Å, Nb at 1.4 Å, Nb at 2.2 Å, which ranks 0.90 J/m² behind: electron barrier 3.68 eV, hole barrier 2.57 eV, dipole +0.54 eV and work of separation 0.86 J/m², with a bare work function of 5.42 eV for NbAs and As–O nearest across (its joined cell's furthest atom, of Y, moved 0.43 Å; less sure, for a rearranged bare slab)"], "bonding": "shortest distance across 1.83 Å (Nb–O, the film's atom first); contacts within 1.17 times their covalent radii and 0.7 Å of both atoms' shortest: Nb–O 3.9 per nm² at 1.83–2.25 Å, As–O 1.0 per nm² at 1.93 Å, As–Al 2.0 per nm² at 2.34–2.44 Å, As–Y 3.0 per nm² at 2.89–2.95 Å, Nb–Al 1.0 per nm² at 2.95 Å, Nb–Y 1.0 per nm² at 3.23 Å", "structure": {"cell_A": [[10.375, 0.0, 0.0], [-3.458, 9.782, 0.0], [0.0, 0.0, 50.4]], "symbols": "O Y Al O O O Y Y Al Al O O O O O O O O Al Al Al Al O O O O O O O O Y Y Al Al O O O O Y Y Al Al O O O O Y Y Al Al O O O O O O O O Al Al Al Al O O O O O O O O Y Y Al Al O O O O Y Y Al Al O O O O Y Y Al Al O O O O O O O O Al Al Al Al O O O O O O O O Y Y Al Al O O O O Y Y Al Al O O O O Y Y Al Al O O O O O O O O Al Al Al Al O O O O O O O O Y Y Al Al O O O O Y Y Al Al O O O O Y Y Al Al O O O O O O O O Al Al Al Al O O O O O O O O Y Y Al Al O O O Y Al O As Nb Nb As As Nb Nb As As Nb Nb As As Nb Nb As As Nb Nb As As Nb Nb As As Nb Nb As As Nb Nb As As Nb Nb As As Nb Nb As As Nb Nb As As Nb Nb As As Nb Nb As As Nb Nb As As Nb Nb As As Nb Nb As As Nb Nb As As Nb Nb As As Nb Nb As As Nb Nb As", "substrate_atoms": 200, "positions_from_the_learned_potential_A": [[2.89, 2.3, 7.58], [6.27, 4.74, 7.93], [4.39, 2.21, 8.34], [6.03, 1.92, 7.68], [2.37, 5.06, 8.35], [-0.4, 4.88, 8.29], [1.13, 3.18, 8.44], [0.95, 6.58, 8.77], [4.17, 7.96, 8.98], [7.53, 1.71, 8.66], [9.15, 1.07, 8.57], [2.61, 8.51, 8.68], [7.46, 6.0, 9.02], [4.8, 3.78, 9.1], [4.73, 6.34, 8.91], [7.62, 3.45, 9.11], [0.26, 8.62, 9.65], [1.24, 1.22, 9.66], [10.16, 0.24, 9.86], [-1.57, 4.86, 9.71], [3.47, 4.93, 9.78], [1.76, 9.61, 9.9], [6.73, 1.01, 10.13], [5.3, 8.72, 10.03], [2.34, 3.56, 10.47], [-0.52, 6.25, 10.53], [-0.54, 3.62, 10.66], [2.37, 6.26, 10.64], [-2.57, 8.49, 10.73], [4.19, 1.4, 10.13], [6.21, 6.73, 10.77], [6.19, 3.14, 10.93], [2.49, 1.82, 10.69], [-0.86, 7.96, 10.8], [4.67, 4.9, 11.34], [7.5, 4.93, 11.37], [2.14, 9.02, 11.59], [9.82, 0.8, 11.58], [0.88, 4.87, 11.88], [7.76, 0.02, 12.01], [2.6, 7.35, 11.99], [9.49, 2.49, 11.94], [4.29, 7.56, 12.39], [7.8, 2.3, 12.41], [-0.49, 8.42, 12.51], [2.28, 1.38, 12.42], [4.28, 0.58, 13.02], [-2.61, 9.16, 12.94], [7.79, 5.51, 12.99], [4.31, 4.3, 12.96], [5.27, 2.79, 12.99], [6.8, 6.98, 13.02], [0.14, 3.12, 13.22], [1.59, 6.66, 13.22], [-0.89, 5.78, 13.36], [2.62, 4.0, 13.36], [5.65, 9.19, 13.88], [6.45, 0.59, 13.88], [6.92, 2.45, 14.05], [1.73, 2.45, 14.05], [5.19, 7.34, 14.05], [-0.0, 7.34, 14.05], [4.72, 5.48, 14.22], [7.38, 4.3, 14.22], [0.89, 8.89, 14.74], [0.84, 0.89, 14.74], [3.32, 1.77, 14.88], [-1.59, 8.01, 14.88], [8.51, 2.06, 15.05], [3.6, 7.72, 15.05], [-0.86, 4.28, 15.11], [2.59, 5.5, 15.11], [2.59, 9.17, 15.11], [9.51, 0.61, 15.11], [0.47, 6.26, 15.57], [1.26, 3.52, 15.57], [6.08, 7.16, 15.74], [6.02, 2.62, 15.74], [2.59, -0.0, 16.17], [6.05, 4.89, 16.17], [7.78, 7.34, 16.17], [4.32, 2.45, 16.17], [8.18, 5.67, 16.6], [3.92, 4.11, 16.6], [9.21, 0.08, 16.76], [2.9, 9.7, 16.76], [4.32, 7.95, 17.23], [7.78, 1.83, 17.23], [0.86, 3.06, 17.23], [0.86, 6.72, 17.23], [2.57, 6.26, 17.29], [-0.84, 3.52, 17.29], [4.02, 1.28, 17.45], [-2.29, 8.51, 17.45], [1.17, 1.36, 17.6], [0.56, 8.42, 17.6], [7.05, 3.83, 18.12], [5.05, 5.95, 18.12], [3.46, 4.89, 18.29], [5.19, -0.0, 18.29], [0.0, 0.0, 18.29], [-1.73, 4.89, 18.29], [-0.14, 5.95, 18.45], [1.87, 3.83, 18.45], [5.75, 8.42, 18.97], [6.35, 1.36, 18.97], [2.9, 8.51, 19.12], [9.21, 1.28, 19.12], [4.35, 3.52, 19.29], [7.75, 6.26, 19.29], [2.59, 1.83, 19.34], [-0.86, 7.95, 19.34], [6.05, 6.72, 19.34], [6.05, 3.06, 19.34], [-2.29, 9.7, 19.81], [4.02, 0.08, 19.81], [-1.26, 4.11, 19.97], [2.99, 5.67, 19.97], [4.32, 9.78, 20.4], [0.86, 4.89, 20.4], [-0.86, 2.45, 20.4], [2.59, 7.34, 20.4], [0.84, 2.62, 20.83], [0.89, 7.16, 20.83], [6.45, 3.52, 21.0], [5.65, 6.26, 21.0], [7.78, 5.5, 21.46], [4.32, 4.28, 21.46], [4.32, 0.61, 21.46], [-2.59, 9.17, 21.46], [-1.59, 7.72, 21.52], [3.32, 2.06, 21.52], [3.6, 8.01, 21.69], [8.51, 1.77, 21.69], [6.02, 0.89, 21.83], [6.08, 8.89, 21.83], [2.2, 4.3, 22.35], [-0.47, 5.48, 22.35], [-0.0, 7.34, 22.52], [5.19, 7.34, 22.52], [1.73, 2.45, 22.52], [6.92, 2.45, 22.52], [1.26, 0.59, 22.69], [0.47, 9.19, 22.69], [7.81, 3.99, 23.21], [4.29, 5.77, 23.25], [6.78, 6.66, 23.33], [5.33, 3.12, 23.34], [1.59, 6.96, 23.53], [0.14, 2.8, 23.54], [2.6, 9.14, 23.55], [9.52, 0.61, 23.59], [-0.85, 4.26, 23.55], [2.58, 5.5, 23.64], [7.4, 1.35, 24.01], [4.69, 8.35, 24.08], [2.63, 2.3, 24.2], [-0.88, 7.55, 24.22], [6.06, 4.87, 24.62], [2.56, 0.02, 24.59], [4.32, 2.47, 24.63], [-2.58, 7.33, 24.61], [4.71, 0.76, 24.93], [-2.99, 9.0, 25.01], [2.3, 5.09, 25.37], [-0.54, 4.87, 25.14], [0.95, 3.15, 25.73], [0.76, 6.76, 25.74], [4.29, 7.87, 25.73], [7.79, 1.83, 25.65], [9.46, 1.31, 25.82], [2.59, 8.36, 25.85], [7.46, 6.13, 25.85], [4.65, 3.64, 25.91], [4.6, 6.22, 26.29], [7.44, 3.5, 26.03], [0.17, 8.76, 26.71], [1.63, 1.04, 26.59], [-3.35, 9.72, 26.75], [-1.64, 4.92, 26.7], [3.46, 4.84, 26.95], [5.1, 0.06, 26.56], [6.74, 0.93, 26.77], [5.37, 8.67, 26.88], [2.44, 3.43, 27.39], [-0.66, 6.34, 27.33], [-0.52, 3.62, 27.29], [2.35, 6.05, 28.26], [-2.56, 8.34, 27.65], [4.43, 1.39, 27.58], [6.3, 6.73, 27.76], [5.99, 3.01, 27.76], [2.75, 1.77, 27.77], [-0.89, 7.94, 27.99], [4.69, 4.64, 28.52], [7.52, 4.95, 28.19], [9.98, 0.74, 28.5], [7.82, 0.0, 28.49], [-0.86, 2.45, 28.43], [7.8, 2.22, 28.8], [2.38, 9.73, 42.82], [1.16, 7.97, 41.52], [4.72, 1.28, 40.83], [-1.09, 7.73, 40.23], [1.88, 9.0, 39.35], [0.52, 7.07, 38.24], [4.17, 0.5, 37.42], [-1.67, 6.91, 36.81], [1.3, 8.19, 36.0], [-0.05, 6.27, 34.86], [0.13, 9.45, 34.04], [6.03, 0.25, 33.5], [0.82, 7.34, 32.63], [4.91, 1.51, 31.5], [-0.4, 8.58, 30.77], [2.02, 9.15, 30.03], [5.15, 7.77, 42.82], [3.92, 6.01, 41.52], [4.03, 9.1, 40.83], [1.68, 5.77, 40.23], [4.64, 7.04, 39.35], [3.28, 5.11, 38.24], [3.48, 8.33, 37.42], [1.1, 4.96, 36.81], [4.07, 6.23, 36.0], [2.73, 4.32, 34.85], [2.92, 7.53, 34.09], [5.39, 8.06, 33.48], [3.47, 5.51, 32.59], [4.19, 9.39, 31.63], [2.24, 6.46, 30.03], [4.74, 7.37, 30.13], [7.91, 5.82, 42.82], [6.69, 4.06, 41.52], [6.8, 7.15, 40.83], [4.44, 3.82, 40.23], [7.41, 5.08, 39.35], [6.05, 3.16, 38.24], [6.25, 6.37, 37.42], [3.86, 3.0, 36.81], [6.84, 4.27, 36.0], [5.48, 2.37, 34.89], [5.66, 5.57, 34.05], [8.12, 6.12, 33.47], [6.2, 3.49, 32.62], [6.97, 7.37, 31.48], [4.91, 4.72, 30.52], [7.53, 5.16, 30.13], [3.07, 1.9, 42.82], [1.85, 0.14, 41.52], [1.95, 3.24, 40.83], [6.52, 9.68, 40.23], [2.57, 1.17, 39.35], [-2.25, 9.03, 38.24], [1.4, 2.46, 37.42], [5.94, 8.87, 36.81], [2.0, 0.36, 36.0], [-2.81, 8.22, 34.88], [0.85, 1.66, 34.07], [3.31, 2.18, 33.47], [-2.08, 9.32, 32.62], [2.25, 3.5, 31.54], [0.11, 0.74, 30.71], [2.62, 1.28, 30.13], [0.3, 3.86, 42.82], [9.46, 2.1, 41.52], [-0.81, 5.19, 40.83], [7.21, 1.86, 40.23], [-0.2, 3.13, 39.35], [8.82, 1.2, 38.24], [-1.36, 4.41, 37.42], [6.63, 1.04, 36.81], [-0.77, 2.32, 36.0], [8.24, 0.39, 34.9], [8.44, 3.62, 34.05], [0.54, 4.17, 33.45], [9.06, 1.47, 32.71], [-0.66, 5.53, 31.52], [7.84, 2.66, 30.84], [0.01, 3.37, 30.42]], "relaxed_positions_A": [[2.89, 2.3, 7.58], [6.27, 4.74, 7.93], [4.39, 2.21, 8.34], [6.03, 1.92, 7.68], [2.37, 5.06, 8.35], [-0.4, 4.88, 8.29], [1.13, 3.18, 8.44], [0.95, 6.58, 8.77], [4.17, 7.96, 8.98], [7.53, 1.71, 8.66], [9.15, 1.07, 8.57], [2.61, 8.51, 8.68], [7.46, 6.0, 9.02], [4.8, 3.78, 9.1], [4.73, 6.34, 8.91], [7.62, 3.45, 9.11], [0.26, 8.62, 9.65], [1.24, 1.22, 9.66], [10.16, 0.24, 9.86], [-1.57, 4.86, 9.71], [3.47, 4.93, 9.78], [1.76, 9.61, 9.9], [6.73, 1.01, 10.13], [5.3, 8.72, 10.03], [2.34, 3.56, 10.47], [-0.52, 6.25, 10.53], [-0.54, 3.62, 10.66], [2.37, 6.26, 10.64], [-2.57, 8.49, 10.73], [4.19, 1.4, 10.13], [6.21, 6.73, 10.77], [6.19, 3.14, 10.93], [2.49, 1.82, 10.69], [-0.86, 7.96, 10.8], [4.67, 4.9, 11.34], [7.5, 4.93, 11.37], [2.14, 9.02, 11.59], [9.82, 0.8, 11.58], [0.88, 4.87, 11.88], [7.76, 0.02, 12.01], [2.6, 7.35, 11.99], [9.49, 2.49, 11.94], [4.29, 7.56, 12.39], [7.8, 2.3, 12.41], [-0.49, 8.42, 12.51], [2.28, 1.38, 12.42], [4.28, 0.58, 13.02], [-2.61, 9.16, 12.94], [7.79, 5.51, 12.99], [4.31, 4.3, 12.96], [5.27, 2.79, 12.99], [6.8, 6.98, 13.02], [0.14, 3.12, 13.22], [1.59, 6.66, 13.22], [-0.89, 5.78, 13.36], [2.62, 4.0, 13.36], [5.65, 9.19, 13.88], [6.45, 0.59, 13.88], [6.92, 2.45, 14.05], [1.73, 2.45, 14.05], [5.19, 7.34, 14.05], [0.0, 7.34, 14.05], [4.72, 5.48, 14.22], [7.38, 4.3, 14.22], [0.89, 8.89, 14.74], [0.84, 0.89, 14.74], [3.32, 1.77, 14.88], [-1.59, 8.01, 14.88], [8.51, 2.06, 15.05], [3.6, 7.72, 15.05], [-0.86, 4.28, 15.11], [2.59, 5.5, 15.11], [2.59, 9.17, 15.11], [9.51, 0.61, 15.11], [0.47, 6.26, 15.57], [1.26, 3.52, 15.57], [6.08, 7.16, 15.74], [6.02, 2.62, 15.74], [2.59, 0.0, 16.17], [6.05, 4.89, 16.17], [7.78, 7.34, 16.17], [4.32, 2.45, 16.17], [8.18, 5.67, 16.6], [3.92, 4.11, 16.6], [9.21, 0.08, 16.76], [2.9, 9.7, 16.76], [4.32, 7.95, 17.23], [7.78, 1.83, 17.23], [0.86, 3.06, 17.23], [0.86, 6.72, 17.23], [2.57, 6.26, 17.29], [-0.84, 3.52, 17.29], [4.02, 1.28, 17.45], [-2.29, 8.51, 17.45], [1.17, 1.36, 17.6], [0.56, 8.42, 17.6], [7.05, 3.83, 18.12], [5.05, 5.95, 18.12], [3.46, 4.89, 18.29], [5.19, 0.0, 18.29], [0.0, 0.0, 18.29], [-1.73, 4.89, 18.29], [-0.14, 5.95, 18.45], [1.87, 3.83, 18.45], [5.75, 8.42, 18.97], [6.35, 1.36, 18.97], [2.9, 8.51, 19.12], [9.21, 1.28, 19.12], [4.35, 3.52, 19.29], [7.75, 6.26, 19.29], [2.59, 1.83, 19.34], [-0.86, 7.95, 19.34], [6.05, 6.72, 19.34], [6.05, 3.06, 19.34], [-2.29, 9.7, 19.81], [4.02, 0.08, 19.81], [-1.26, 4.11, 19.97], [2.99, 5.67, 19.97], [4.32, 9.78, 20.4], [0.86, 4.89, 20.4], [-0.86, 2.45, 20.4], [2.59, 7.34, 20.4], [0.84, 2.62, 20.83], [0.89, 7.16, 20.83], [6.45, 3.52, 21.0], [5.65, 6.26, 21.0], [7.78, 5.5, 21.46], [4.32, 4.28, 21.46], [4.32, 0.61, 21.46], [-2.59, 9.17, 21.46], [-1.59, 7.72, 21.52], [3.32, 2.06, 21.52], [3.6, 8.01, 21.69], [8.51, 1.77, 21.69], [6.02, 0.89, 21.83], [6.08, 8.89, 21.83], [2.2, 4.3, 22.35], [-0.47, 5.48, 22.35], [0.0, 7.34, 22.52], [5.19, 7.34, 22.52], [1.73, 2.45, 22.52], [6.92, 2.45, 22.52], [1.26, 0.59, 22.69], [0.47, 9.19, 22.69], [7.81, 3.99, 23.2], [4.29, 5.78, 23.24], [6.79, 6.67, 23.33], [5.33, 3.13, 23.34], [1.59, 6.96, 23.53], [0.14, 2.8, 23.54], [2.6, 9.14, 23.56], [9.52, 0.61, 23.61], [-0.85, 4.26, 23.55], [2.59, 5.5, 23.64], [7.4, 1.36, 24.01], [4.7, 8.35, 24.08], [2.63, 2.3, 24.2], [-0.88, 7.55, 24.21], [6.06, 4.88, 24.64], [2.57, 0.02, 24.6], [4.33, 2.48, 24.63], [-2.58, 7.33, 24.61], [4.71, 0.77, 24.93], [-2.98, 9.0, 25.03], [2.32, 5.1, 25.37], [-0.53, 4.88, 25.14], [0.97, 3.16, 25.73], [0.78, 6.75, 25.75], [4.31, 7.87, 25.73], [7.78, 1.84, 25.66], [9.45, 1.31, 25.85], [2.61, 8.36, 25.86], [7.47, 6.14, 25.86], [4.66, 3.65, 25.91], [4.62, 6.22, 26.27], [7.45, 3.52, 26.04], [0.17, 8.77, 26.69], [1.62, 1.05, 26.6], [-3.33, 9.72, 26.77], [-1.64, 4.92, 26.7], [3.48, 4.86, 26.98], [5.1, 0.08, 26.56], [6.74, 0.94, 26.77], [5.39, 8.66, 26.88], [2.46, 3.44, 27.39], [-0.65, 6.33, 27.32], [-0.5, 3.63, 27.29], [2.35, 6.06, 28.26], [-2.54, 8.34, 27.69], [4.43, 1.39, 27.59], [6.31, 6.72, 27.76], [5.96, 3.03, 27.78], [2.76, 1.78, 27.77], [-0.85, 7.94, 27.97], [4.72, 4.7, 28.5], [7.54, 4.95, 28.22], [9.98, 0.74, 28.51], [7.82, -0.01, 28.47], [-0.86, 2.44, 28.4], [7.8, 2.22, 28.78], [2.26, 9.66, 42.84], [1.04, 7.9, 41.54], [4.6, 1.21, 40.85], [-1.21, 7.66, 40.25], [1.76, 8.93, 39.37], [0.4, 7.0, 38.25], [4.05, 0.43, 37.44], [-1.79, 6.84, 36.83], [1.19, 8.12, 36.02], [-0.16, 6.21, 34.86], [0.02, 9.38, 34.05], [5.93, 0.19, 33.53], [0.73, 7.28, 32.57], [4.82, 1.45, 31.55], [-0.47, 8.64, 30.81], [1.98, 9.17, 29.99], [5.03, 7.7, 42.84], [3.81, 5.95, 41.54], [3.91, 9.04, 40.85], [1.56, 5.7, 40.25], [4.52, 6.97, 39.37], [3.16, 5.05, 38.25], [3.36, 8.26, 37.44], [0.98, 4.89, 36.83], [3.95, 6.16, 36.02], [2.61, 4.26, 34.85], [2.8, 7.46, 34.09], [5.27, 8.0, 33.5], [3.35, 5.46, 32.51], [4.08, 9.34, 31.66], [2.23, 6.51, 30.03], [4.73, 7.37, 30.15], [7.79, 5.75, 42.84], [6.57, 3.99, 41.54], [6.68, 7.08, 40.85], [4.32, 3.75, 40.25], [7.29, 5.02, 39.37], [5.93, 3.09, 38.25], [6.13, 6.3, 37.44], [3.74, 2.93, 36.83], [6.72, 4.21, 36.02], [5.37, 2.31, 34.89], [5.54, 5.51, 34.05], [8.01, 6.05, 33.51], [6.1, 3.45, 32.6], [6.89, 7.3, 31.54], [4.88, 4.72, 30.56], [7.45, 5.11, 30.14], [2.95, 1.84, 42.84], [1.73, 0.08, 41.54], [1.83, 3.17, 40.85], [6.4, 9.62, 40.25], [2.45, 1.1, 39.37], [-2.37, 8.96, 38.25], [1.29, 2.39, 37.44], [5.82, 8.8, 36.83], [1.88, 0.29, 36.02], [-2.93, 8.17, 34.89], [0.74, 1.59, 34.08], [3.2, 2.12, 33.5], [-2.18, 9.26, 32.63], [2.09, 3.41, 31.58], [0.06, 0.73, 30.72], [2.57, 1.3, 30.15], [0.19, 3.79, 42.84], [9.34, 2.03, 41.54], [-0.93, 5.12, 40.85], [7.09, 1.79, 40.25], [-0.32, 3.06, 39.37], [8.7, 1.13, 38.25], [-1.48, 4.35, 37.44], [6.51, 0.98, 36.83], [-0.89, 2.25, 36.02], [8.13, 0.33, 34.9], [8.32, 3.55, 34.07], [0.42, 4.1, 33.48], [8.95, 1.43, 32.69], [-0.81, 5.45, 31.58], [7.72, 2.59, 30.81], [-0.08, 3.37, 30.39]], "largest_force_eV_per_A": 0.08}, "notes_on_the_results": {"warnings": ["Y₃Al₅O₁₂'s bare levels, and so the dipole, are those of its partly filled plane, and may be far from a real surface's. So may the line-up, where the crystals hardly bond.", "Alone, the slab of Y₃Al₅O₁₂ has rearranged, moving an atom of O by 2.8 Å. Its bare levels are that slab's, and the work is measured against it."]}, "run_times": ["structure search with the learned potential PET-MAD and D3 (280 atoms): 1,535 s on 16 vCPUs (AMD EPYC).", "r²SCAN+rVV10 potentials and edges of a bulk crystal in our DFT code (80 atoms): 13 s on 16 vCPUs (AMD EPYC).", "HSE06 band edges of a bulk crystal in our DFT code (80 atoms): 28 s on 60 vCPUs (AMD EPYC).", "r²SCAN+rVV10 relaxation of a slab in our DFT code, 5 runs (80 to 280 atoms): 93 to 2,568 s each on 16 vCPUs (AMD EPYC).", "r²SCAN+rVV10 single point of a slab in our DFT code, 2 runs (280 atoms): 504 to 809 s each on 60 vCPUs (AMD EPYC, Intel Xeon).", "r²SCAN+rVV10 single point of a slab in our DFT code, 3 runs (80 to 200 atoms): 58 to 424 s each on 16 vCPUs (AMD EPYC, Intel Xeon)."]}